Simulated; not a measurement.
{"material": "P-3c1 Mg₄Ta₂O₉(0001) on R-3m Bi₂GeTe₄(0001)", "family": "junctions of semiconductors and insulators", "design": {"substrate": "Bi2GeTe4", "film": "Mg4Ta2O9", "fit": 1}, "method": "One abrupt interface between two stoichiometric slabs in vacuum, at 0 K, with the film strained to the substrate. Indices are on the axes of each space group's standard setting. Each crystal was relaxed beforehand in r²SCAN+rVV10 in VASP. The learned potential PET-MAD ranked its faces and endings, and with D3 chose the arrangement, and but for magnetic metals and some other magnets set the film's thinning and inner displacements and each slab's far face, which DFT holds as they are. r²SCAN+rVV10 in our DFT code (PAW, 480 eV, dipole correction) relaxed up to 6 Å on each side of the interface, and the same atoms of each slab alone, for up to three pairs of endings. The values are those of the pair with the highest work of separation less the cost of its two cuts, which is the potential's less what the bare slabs gain in DFT. Band edges are those of the unstrained bulk crystals in HSE06, plus any spin–orbit shift, lined up by the atoms' potentials in each slab's middle, and followed to the interface along any field there. The spin–orbit shifts of Bi₂GeTe₄ are HSE06's own, on that build. They're how far the whole zone's edges move, against the mean potential, when the coupling is turned on. The spin–orbit shifts of Mg₄Ta₂O₉ are from r²SCAN in VASP.", "check_against_measurements": {"summary": "The valence offsets were compared with published measurements on 103 pairs, whatever face was measured, and the conduction offsets on 40, many of them derived from measured gaps. They were 0.91 and 0.93 eV off (root mean square). Half of the valence offsets were within 0.38 eV, but 19 missed by over 1 eV, and the worst by 3.9 eV. Sorted afterwards, those with a face that is said to be made neutral by a partly filled plane, or with a warning of a field, did no better than predicting no change, and those with a gap of over 6 eV were about 1.2 eV off. The work and the dipole are unchecked. About a fifth of the library was added after this comparison: most of its magnets, ordered alloys and semimetals, every crystal of over 24 atoms, and those with Pr, Nd or a noble gas.", "properties": {"valence offset": {"bar": "missed, with a mean error in a change of 0.92 eV, against a bar of 0.35 and 1.76 for predicting no change", "least_change_taken_as_resolved": "0.95 eV"}, "conduction offset": {"bar": "missed, with a mean error in a change of 0.70 eV, against a bar of 0.35 and 1.42 for predicting no change", "least_change_taken_as_resolved": "0.95 eV"}}}, "known_limit": "Our DFT code often warns that a k-mesh, which is shifted off Γ, lacks the crystal's symmetry. For 107 bulk crystals with that warning, the HSE06 gaps were within 0.1 eV of VASP's. Its effect on the slabs is untested.", "warnings": ["Only those faces of Mg₄Ta₂O₉ that have small cells were tried, so it may have one of lower energy.", "Nothing tests how far the two crystals would react in time, or whether this interface could be grown. Other faces, endings or oxygen contents can give very different values."], "caution": "Some of these results are doubtful; see the notes after them.", "substrate": {"formula": "Bi2GeTe4", "space_group": "R-3m", "lattice_lengths_A": [4.333, 4.333, 42.277], "face": "(0001)", "cells_in_the_ending": 1, "outer_planes_before_relaxing": "Te, Bi at 1.7 Å", "on_the_relaxed_bare_face": "each element's outermost atom lies at a depth of 0.0 Å for Te, 1.7 Å for Bi and 5.5 Å for Ge", "hse06_gap_eV": 0.11, "r2scan_rvv10_gap_without_spin_orbit_coupling_eV": 0.88, "spin_orbit_coupling_included": true, "bare_ionisation_energy_eV": 5.15, "bare_electron_affinity_eV": 5.05}, "film": {"formula": "Mg4Ta2O9", "space_group": "P-3c1", "lattice_lengths_A": [5.135, 5.135, 13.96], "face": "(0001)", "cells_in_the_ending": 1, "outer_planes_before_relaxing": "Mg, O₃ at 1.0 Å, Ta at 1.8 Å, Mg at 2.4 Å", "on_the_relaxed_bare_face": "each element's outermost atom lies at a depth of 0.0 Å for Mg, 0.4 Å for O and 1.3 Å for Ta", "note": "The lattice lengths are the unstrained crystal's, and the bare levels the strained film's.", "hse06_gap_eV": 5.89, "r2scan_rvv10_gap_without_spin_orbit_coupling_eV": 4.82, "spin_orbit_coupling_included": true, "bare_ionisation_energy_eV": 5.89, "bare_electron_affinity_eV": 0.01}, "fit": "3 cells of Mg₄Ta₂O₉(0001) on 4 of Bi₂GeTe₄(0001), with [10-10] along [1-210], in 65.0 Å² and 191 atoms; the film is strained by −2.6% and −2.6% in the plane and +1.9% along its normal", "values": {"valence_offset_eV": -0.77, "conduction_offset_eV": 5.01, "work_of_separation_J_per_m2": 0.38, "shortest_distance_across_A": 3.06, "interface_dipole_eV": -0.03, "alignment": "straddling (type I), with the lower conduction edge in Bi₂GeTe₄ and the higher valence edge in Bi₂GeTe₄"}, "standard_errors": {}, "definitions": {"valence_offset_eV": "The film's valence edge less the substrate's.", "conduction_offset_eV": "The film's conduction edge less the substrate's.", "work_of_separation_J_per_m2": "The energy to part the interface into two relaxed slabs, with the film still strained.", "shortest_distance_across_A": "The shortest distance between an atom of the substrate and one of the film.", "interface_dipole_eV": "How far joining raises the film's levels against the substrate's, from where a common vacuum level puts them."}, "search": ["the learned potential PET-MAD, with D3's dispersion, relaxed 32 placings, and has a work of separation of 0.59 J/m² for this one", "Bi₂GeTe₄ ends, before relaxing and in one cell of its face, in Te, Bi at 1.7 Å", "Mg₄Ta₂O₉ ends, before relaxing and in one cell of its face, in Mg, O₃ at 1.0 Å, Ta at 1.8 Å, Mg at 2.4 Å"], "other_endings": [], "bonding": "shortest distance across 3.06 Å (Mg–Te, the film's atom first); contacts within 1.17 times their covalent radii and 0.7 Å of both atoms' shortest: Mg–Te 4.6 per nm² at 3.06–3.09 Å", "structure": {"cell_A": [[8.665, 0.0, 0.0], [-4.333, 7.504, 0.0], [0.0, 0.0, 61.44]], "symbols": "Te Bi Te Ge Te Bi Te Te Bi Te Ge Te Bi Te Te Bi Te Ge Te Bi Te Te Bi Te Ge Te Bi Te Te Bi Te Ge Te Bi Te Te Bi Te Ge Te Bi Te Te Bi Te Ge Te Bi Te Te Bi Te Ge Te Bi Te Mg O O O Ta Mg O O O Mg Ta O O O Mg Mg O O O Ta Mg O O O Mg Ta O O O Mg Mg O O O Ta Mg O O O Mg Ta O O O Mg Mg O O O Ta Mg O O O Mg Ta O O O Mg Mg O O O Ta Mg O O O Mg Ta O O O Mg Mg O O O Ta Mg O O O Mg Ta O O O Mg Mg O O O Ta Mg O O O Mg Ta O O O Mg Mg O O O Ta Mg O O O Mg Ta O O O Mg Mg O O O Ta Mg O O O Mg Ta O O O Mg", "substrate_atoms": 56, "positions_from_the_learned_potential_A": [[2.17, 1.25, 6.81], [-2.16, 3.75, 8.55], [0.0, 2.5, 10.66], [2.17, 1.25, 12.29], [-2.17, 3.75, 13.94], [0.0, 2.5, 16.03], [2.17, 1.25, 17.78], [2.17, 3.75, 20.9], [-0.0, 2.5, 22.65], [2.17, 1.25, 24.74], [0.0, 0.0, 26.39], [-0.02, 2.52, 28.06], [2.21, 1.29, 30.11], [4.33, 7.48, 31.86], [0.0, 5.0, 6.81], [0.01, 0.0, 8.55], [-2.16, 6.26, 10.66], [-0.0, 5.0, 12.29], [-4.33, 7.5, 13.94], [-2.17, 6.25, 16.03], [0.0, 5.0, 17.78], [-0.0, 7.5, 20.9], [-2.17, 6.25, 22.65], [-0.0, 5.0, 24.74], [-2.17, 3.75, 26.39], [-2.17, 6.26, 28.07], [0.01, 4.94, 30.11], [-2.15, 3.77, 31.85], [6.5, 1.25, 6.81], [2.17, 3.75, 8.55], [4.33, 2.5, 10.66], [6.5, 1.25, 12.29], [2.17, 3.75, 13.94], [4.33, 2.5, 16.03], [6.5, 1.25, 17.78], [6.5, 3.75, 20.9], [4.33, 2.5, 22.65], [6.5, 1.25, 24.74], [4.33, -0.0, 26.39], [4.32, 2.48, 28.06], [6.5, 1.25, 30.16], [4.31, 0.02, 31.85], [4.34, 5.0, 6.81], [4.34, 0.0, 8.55], [2.17, 6.26, 10.66], [4.33, 5.0, 12.29], [-0.0, 7.5, 13.94], [2.17, 6.25, 16.03], [4.33, 5.0, 17.78], [4.33, 7.5, 20.9], [2.17, 6.25, 22.65], [4.33, 5.0, 24.74], [2.17, 3.75, 26.39], [2.19, 6.26, 28.07], [4.27, 5.03, 30.11], [2.17, 3.76, 31.92], [-2.18, 6.28, 54.63], [2.2, 5.58, 54.15], [8.02, 0.34, 54.15], [4.91, 5.43, 54.15], [0.71, 1.28, 53.28], [3.6, 6.28, 52.76], [-0.57, 7.03, 51.79], [-3.63, 7.31, 51.79], [1.99, 7.02, 51.79], [-2.18, 6.28, 50.89], [0.71, 1.28, 50.29], [5.16, 5.46, 49.43], [-0.81, 5.55, 49.44], [2.1, 0.34, 49.43], [3.6, 6.29, 48.44], [-2.18, 6.29, 48.03], [-3.75, 7.11, 47.04], [2.22, 7.02, 47.04], [3.65, 4.73, 47.04], [0.71, 1.28, 46.19], [3.6, 6.29, 45.55], [1.97, 0.55, 44.68], [5.05, 5.25, 44.68], [8.11, 0.56, 44.68], [-2.18, 6.29, 43.81], [0.71, 1.28, 43.17], [-0.8, 7.03, 42.32], [-2.22, 4.72, 42.33], [-3.51, 7.11, 42.32], [3.6, 6.29, 41.33], [-2.18, 6.29, 40.92], [2.22, 5.54, 39.93], [7.97, 0.34, 39.93], [4.93, 5.47, 39.93], [0.71, 1.28, 39.05], [3.6, 6.28, 38.44], [-0.59, 7.0, 37.58], [-3.6, 7.31, 37.58], [1.98, 7.03, 37.6], [-2.18, 6.29, 36.55], [0.71, 1.3, 36.07], [5.15, 5.42, 35.2], [-0.77, 5.56, 35.19], [2.07, 0.37, 35.2], [3.62, 6.31, 34.54], [2.15, 3.78, 54.63], [6.53, 3.08, 54.15], [-0.65, 5.34, 54.15], [0.58, 2.93, 54.15], [0.71, 6.28, 53.28], [-0.73, 3.78, 52.76], [3.76, 4.53, 51.79], [0.71, 4.8, 51.79], [-2.34, 4.52, 51.79], [2.15, 3.78, 50.89], [0.71, 6.29, 50.29], [0.83, 2.96, 49.43], [3.53, 3.05, 49.44], [2.1, 5.34, 49.43], [-0.74, 3.78, 48.44], [2.15, 3.78, 48.03], [0.59, 4.61, 47.04], [-2.11, 4.52, 47.04], [-0.68, 2.23, 47.04], [0.71, 6.28, 46.19], [-0.74, 3.78, 45.55], [1.97, 5.55, 44.68], [0.71, 2.74, 44.68], [-0.56, 5.56, 44.68], [2.15, 3.78, 43.81], [0.71, 6.29, 43.17], [3.53, 4.53, 42.32], [2.11, 2.22, 42.33], [0.82, 4.61, 42.32], [-0.74, 3.78, 41.33], [2.15, 3.78, 40.92], [6.55, 3.04, 39.93], [-0.69, 5.35, 39.93], [0.59, 2.96, 39.93], [0.71, 6.29, 39.05], [-0.74, 3.79, 38.45], [3.74, 4.51, 37.58], [0.73, 4.8, 37.57], [-2.36, 4.54, 37.58], [2.15, 3.78, 36.56], [0.72, 6.28, 36.07], [0.79, 2.95, 35.21], [3.55, 3.02, 35.21], [2.11, 5.38, 35.21], [-0.77, 3.79, 34.54], [6.49, 1.28, 54.63], [2.2, 0.57, 54.15], [3.69, 2.84, 54.15], [4.91, 0.43, 54.15], [5.04, 3.78, 53.28], [3.6, 1.28, 52.76], [-0.57, 2.02, 51.79], [5.04, 2.3, 51.79], [1.99, 2.02, 51.79], [6.49, 1.28, 50.89], [5.04, 3.78, 50.29], [5.16, 0.46, 49.43], [7.86, 0.55, 49.44], [6.44, 2.84, 49.43], [3.6, 1.28, 48.44], [6.49, 1.28, 48.03], [4.92, 2.1, 47.04], [2.22, 2.02, 47.04], [-0.68, 7.23, 47.04], [5.04, 3.78, 46.19], [3.6, 1.28, 45.55], [6.3, 3.05, 44.68], [5.05, 0.24, 44.68], [3.77, 3.06, 44.68], [6.49, 1.28, 43.81], [5.04, 3.78, 43.17], [-0.8, 2.03, 42.32], [2.11, 7.22, 42.33], [5.15, 2.1, 42.32], [3.6, 1.28, 41.33], [6.49, 1.28, 40.92], [2.22, 0.54, 39.93], [3.64, 2.85, 39.93], [4.93, 0.46, 39.93], [5.04, 3.78, 39.05], [3.59, 1.28, 38.44], [-0.58, 2.01, 37.59], [5.05, 2.3, 37.59], [1.98, 2.04, 37.58], [6.48, 1.28, 36.6], [5.03, 3.78, 36.07], [5.15, 0.44, 35.27], [7.87, 0.55, 35.26], [6.42, 2.86, 35.27], [3.61, 1.25, 34.54]], "relaxed_positions_A": [[2.17, 1.25, 6.81], [-2.16, 3.75, 8.55], [0.0, 2.5, 10.66], [2.17, 1.25, 12.29], [-2.17, 3.75, 13.94], [0.0, 2.5, 16.03], [2.17, 1.25, 17.78], [2.17, 3.75, 20.9], [0.0, 2.5, 22.65], [2.17, 1.25, 24.74], [0.0, 0.0, 26.39], [0.01, 2.5, 28.05], [2.24, 1.3, 30.14], [4.37, 7.5, 31.87], [0.0, 5.0, 6.81], [0.01, 0.0, 8.55], [-2.16, 6.26, 10.66], [0.0, 5.0, 12.29], [-4.33, 7.5, 13.94], [-2.17, 6.25, 16.03], [0.0, 5.0, 17.78], [0.0, 7.5, 20.9], [-2.17, 6.25, 22.65], [0.0, 5.0, 24.74], [-2.17, 3.75, 26.39], [-2.15, 6.25, 28.05], [-0.01, 4.93, 30.13], [-2.17, 3.75, 31.87], [6.5, 1.25, 6.81], [2.17, 3.75, 8.55], [4.33, 2.5, 10.66], [6.5, 1.25, 12.29], [2.17, 3.75, 13.94], [4.33, 2.5, 16.03], [6.5, 1.25, 17.78], [6.5, 3.75, 20.9], [4.33, 2.5, 22.65], [6.5, 1.25, 24.74], [4.33, 0.0, 26.39], [4.34, 2.48, 28.05], [6.5, 1.25, 30.17], [4.35, -0.03, 31.88], [4.34, 5.0, 6.81], [4.34, 0.0, 8.55], [2.17, 6.26, 10.66], [4.33, 5.0, 12.29], [0.0, 7.5, 13.94], [2.17, 6.25, 16.03], [4.33, 5.0, 17.78], [4.33, 7.5, 20.9], [2.17, 6.25, 22.65], [4.33, 5.0, 24.74], [2.17, 3.75, 26.39], [2.19, 6.25, 28.05], [4.26, 5.04, 30.13], [2.18, 3.75, 31.97], [-2.18, 6.28, 54.52], [2.2, 5.58, 54.04], [8.02, 0.34, 54.04], [4.91, 5.43, 54.04], [0.71, 1.28, 53.16], [3.6, 6.28, 52.65], [-0.57, 7.02, 51.68], [-3.63, 7.3, 51.68], [1.99, 7.02, 51.67], [-2.18, 6.28, 50.78], [0.71, 1.28, 50.18], [5.16, 5.46, 49.32], [-0.81, 5.55, 49.32], [2.1, 0.33, 49.32], [3.6, 6.28, 48.33], [-2.18, 6.28, 47.91], [-3.75, 7.1, 46.93], [2.22, 7.02, 46.93], [3.65, 4.73, 46.92], [0.71, 1.28, 46.08], [3.6, 6.28, 45.44], [1.97, 0.54, 44.57], [5.05, 5.24, 44.57], [8.11, 0.55, 44.57], [-2.18, 6.28, 43.69], [0.71, 1.28, 43.06], [-0.8, 7.03, 42.21], [-2.22, 4.72, 42.21], [-3.51, 7.1, 42.21], [3.6, 6.28, 41.22], [-2.18, 6.28, 40.81], [2.22, 5.54, 39.81], [7.97, 0.34, 39.81], [4.93, 5.46, 39.81], [0.71, 1.28, 38.96], [3.6, 6.28, 38.35], [-0.58, 7.01, 37.46], [-3.61, 7.3, 37.46], [1.99, 7.02, 37.47], [-2.18, 6.28, 36.46], [0.71, 1.29, 35.97], [5.18, 5.41, 35.07], [-0.77, 5.59, 35.07], [2.05, 0.34, 35.07], [3.61, 6.29, 34.58], [2.15, 3.78, 54.52], [6.53, 3.07, 54.04], [-0.65, 5.34, 54.04], [0.58, 2.92, 54.04], [0.71, 6.28, 53.16], [-0.73, 3.78, 52.65], [3.76, 4.52, 51.68], [0.71, 4.8, 51.68], [-2.34, 4.52, 51.67], [2.15, 3.78, 50.78], [0.71, 6.28, 50.18], [0.83, 2.96, 49.32], [3.53, 3.05, 49.32], [2.1, 5.34, 49.32], [-0.74, 3.78, 48.33], [2.15, 3.78, 47.91], [0.59, 4.6, 46.93], [-2.11, 4.52, 46.93], [-0.68, 2.23, 46.92], [0.71, 6.28, 46.08], [-0.74, 3.78, 45.44], [1.97, 5.55, 44.57], [0.71, 2.74, 44.57], [-0.56, 5.56, 44.57], [2.15, 3.78, 43.69], [0.71, 6.28, 43.06], [3.53, 4.52, 42.21], [2.11, 2.22, 42.21], [0.82, 4.6, 42.21], [-0.74, 3.78, 41.22], [2.15, 3.78, 40.81], [6.55, 3.04, 39.81], [-0.69, 5.34, 39.81], [0.59, 2.96, 39.81], [0.71, 6.28, 38.96], [-0.74, 3.79, 38.35], [3.75, 4.52, 37.45], [0.72, 4.8, 37.45], [-2.35, 4.53, 37.46], [2.15, 3.78, 36.45], [0.72, 6.28, 35.97], [0.83, 2.93, 35.07], [3.55, 3.06, 35.07], [2.07, 5.35, 35.07], [-0.75, 3.79, 34.58], [6.49, 1.28, 54.52], [2.2, 0.57, 54.04], [3.69, 2.84, 54.04], [4.91, 0.42, 54.04], [5.04, 3.78, 53.16], [3.6, 1.28, 52.65], [-0.57, 2.02, 51.68], [5.04, 2.3, 51.68], [1.99, 2.01, 51.67], [6.49, 1.28, 50.78], [5.04, 3.78, 50.18], [5.16, 0.46, 49.32], [7.86, 0.54, 49.32], [6.44, 2.84, 49.32], [3.6, 1.28, 48.33], [6.49, 1.28, 47.91], [4.92, 2.1, 46.93], [2.22, 2.02, 46.93], [-0.68, 7.23, 46.92], [5.04, 3.78, 46.08], [3.6, 1.28, 45.44], [6.3, 3.04, 44.57], [5.05, 0.24, 44.57], [3.77, 3.05, 44.57], [6.49, 1.28, 43.69], [5.04, 3.78, 43.06], [-0.8, 2.02, 42.21], [2.11, 7.22, 42.21], [5.15, 2.1, 42.21], [3.6, 1.28, 41.22], [6.49, 1.28, 40.81], [2.22, 0.54, 39.81], [3.64, 2.84, 39.81], [4.93, 0.46, 39.81], [5.04, 3.78, 38.96], [3.59, 1.28, 38.35], [-0.57, 2.02, 37.47], [5.04, 2.3, 37.47], [1.99, 2.03, 37.45], [6.49, 1.28, 36.5], [5.04, 3.78, 35.97], [5.17, 0.44, 35.13], [7.87, 0.57, 35.13], [6.41, 2.84, 35.13], [3.59, 1.26, 34.58]], "largest_force_eV_per_A": 0.074}, "notes_on_the_results": {"warnings": ["Spin–orbit coupling may close or invert Bi₂GeTe₄'s gap, so its edges may be out by a few tenths of an eV.", "The comparison with measurements had no search of the whole zone, and took every spin–orbit shift from r²SCAN, so it doesn't test how the edges of Bi₂GeTe₄ are found here."]}, "run_times": ["structure search with the learned potential PET-MAD and D3 (191 atoms): 409 s on 16 vCPUs (AMD EPYC).", "r²SCAN+rVV10 potentials and edges of a bulk crystal in our DFT code, 2 runs (7 to 30 atoms): 7 to 8 s each on 16 vCPUs (AMD EPYC).", "HSE06 band edges of a bulk crystal in our DFT code (7 atoms): 14 s on 16 vCPUs (AMD EPYC).", "HSE06 band edges of a bulk crystal in our DFT code (30 atoms): 26 s on 60 vCPUs (AMD EPYC).", "r²SCAN+rVV10 relaxation of a slab in our DFT code, 3 runs (56 to 191 atoms): 74 to 2,224 s each on 16 vCPUs (Intel Xeon).", "r²SCAN+rVV10 single point of a slab in our DFT code, 3 runs (56 to 191 atoms): 138 to 1,412 s each on 16 vCPUs (Intel Xeon).", "HSE06 band edges of Bi₂GeTe₄, at listed points and over the zone, in our DFT code (7 atoms): 21 s on 16 vCPUs (Intel Xeon).", "HSE06 band edges of Bi₂GeTe₄ over the zone, without and with spin–orbit coupling, each started from r²SCAN, in our DFT code (7 atoms): 93 s on 16 vCPUs (Intel Xeon).", "HSE06 band edges of Mg₄Ta₂O₉, at listed points and over the zone, in our DFT code (30 atoms): 21 s on 16 vCPUs (AMD EPYC)."]}